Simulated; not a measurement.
{"series": "Local modes of P_Si–P_Si in orthorhombic Si₂N₂O, by charge", "what_changes": "the charge", "about": "These values are gathered from the members' own records, and the series may have further members that aren't given here. A pair of members is compared in the methods that have both. The methods disagree on it if two put it in opposite orders, each by more than any stated margin, and it's otherwise too close to tell if one is within that margin. Signs are counted likewise. A percentage is null where the mean size is within the margin. Agreement between methods doesn't show that they're right.", "quantities": [{"quantity": "the harmonic wavenumber of the highest local vibrational mode of the defect's light atoms and their neighbours, in cm⁻¹", "methods_and_checks": ["Plane-wave PAW DFT in VASP, by finite displacements, in cells of 64 to 224 sites. Each method relaxes the defect itself, on one fixed lattice. A mode counts as local only outside the host's phonon bands, so a defect with none may still vibrate faster than one whose mode lies in a gap between them. Another method's value is for the mode that is highest in r²SCAN, though it may not be that method's own highest. It's r²SCAN's value times their ratio, which may be from a smaller cell or fewer k-points. A small v is a vacancy. For modes of heavier atoms, r²SCAN passed a check against 45 measured lines in semiconductors, with none in an oxide. It found no mode for one. Its harmonic values of the rest were 2.0% off on average and 9% at worst, and its changes between defects in one host were 8% off, with the right sign in 269 of the 270 that were over 3%. HSE06 was about 2% off, and PBEsol and RPBE 3 to 4% too low."], "members": [{"member": "-2", "note": "In r²SCAN it lies 10% above the host's phonon bands. The light atom with the largest share is P (17%), which is nearest to N at 1.53 Å and O at 1.59 Å.", "r²SCAN": 1329.0, "HSE06": 1341.0, "PBEsol": 1291.0, "RPBE": 1276.0}, {"member": "0", "note": "In r²SCAN it lies 8% above the host's phonon bands. The light atom with the largest share is P (18%), which is nearest to N at 1.53 Å and O at 1.58 Å.", "r²SCAN": 1311.0, "HSE06": 1320.0, "PBEsol": 1279.0, "RPBE": 1271.0}], "agreement": {"margin": 10.0, "all methods": {"on_each_member's_sign": {"agree": 2, "disagree": 0}, "on_each_pair's_order": {"agree": 0, "disagree": 0, "too_close_to_tell": 1}}, "HSE06 against r²SCAN": {"on_each_member's_sign": {"agree": 2, "disagree": 0}, "on_each_pair's_order": {"agree": 1, "disagree": 0}, "mean_difference": 10.5, "mean_absolute_difference_as_percent_of_the_mean_size": 0.8, "mean_absolute_difference_in_changes_between_members_as_percent_of_their_mean_size": 16.7}, "PBEsol against r²SCAN": {"on_each_member's_sign": {"agree": 2, "disagree": 0}, "on_each_pair's_order": {"agree": 1, "disagree": 0}, "mean_difference": -35.0, "mean_absolute_difference_as_percent_of_the_mean_size": 2.7, "mean_absolute_difference_in_changes_between_members_as_percent_of_their_mean_size": 33.3}, "RPBE against r²SCAN": {"on_each_member's_sign": {"agree": 2, "disagree": 0}, "on_each_pair's_order": {"agree": 0, "disagree": 0, "too_close_to_tell": 1}, "mean_difference": -46.5, "mean_absolute_difference_as_percent_of_the_mean_size": 3.5, "mean_absolute_difference_in_changes_between_members_as_percent_of_their_mean_size": 72.2}}}]}